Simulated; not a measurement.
{"series": "Wet etching by F⁻, with 6 further water molecules: M(OH)₂ with two M′H₃ groups, one of which leaves", "what_changes": "the elements M and M′", "about": "These values are gathered from the members' own records, and the series may have further members that aren't given here. A pair of members is compared in the methods that have both. The methods disagree on it if two put it in opposite orders, each by more than any stated margin, and it's otherwise too close to tell if one is within that margin. Signs are counted likewise. A percentage is null where the mean size is within the margin. Agreement between methods doesn't show that they're right.", "quantities": [{"quantity": "the free-energy barrier at 25 °C, in kJ/mol, as the largest rise from the separate reactants, their complex or an intermediate", "methods_and_checks": ["Each cluster is a free molecule, whose name gives the bond that breaks after a dash, or as atoms 1 and 2 of its SMILES, and one step's rate isn't a film's etch rate. The functionals' values are def2-TZVPD single points by PySCF 2.15.1, in SMD water unless another continuum is named, on B3LYP-D4's structures, which a learned potential proposed, and with B3LYP-D4's vibrations. Any CCSD(T) is Psi4 1.11's DLPNO, with MP2's correction to the basis limit and ωB97M-V's solvation. The separate reactants are the cluster alone, and the etchant with its waters, each at 1 mol/L but for water, which is pure. Every method's barrier is along the path whose top is the lowest found by ωB97M-V, though it may start from a minimum beside that path, and every method's highest free energy is on that same path, which needn't be the lowest by the other methods. These calculations missed their check against measurements. ωB97M-V's barriers are 13 kJ/mol (17%) off on average for molecules in water, and order 49 of 53 clearly different pairs rightly, but its differences are about as far off as the measured ones are large. Against films' etch rates it's 27 kJ/mol (30%) off for Si, Ge and their compounds, and 44 (54%) too low for metals' oxides. It orders only 24 of 35 clear pairs of films rightly, and wrongly makes nitride faster than silica in dilute HF, and Ge slower than Si in H₂O₂."], "members": [{"member": "Si(SiH₃)(OH)₂–SiH₃", "note": "Associative.", "ωB97M-V": 53.4, "PBE0-D3(BJ)": 52.8, "r²SCAN-D4": 50.6, "LC-ωPBE-D3(BJ)": 76.5, "ωB97M-V in C-PCM": 39.0}, {"member": "Si(GeH₃)(OH)₂–GeH₃", "note": "Associative.", "ωB97M-V": 47.8, "PBE0-D3(BJ)": 49.3, "r²SCAN-D4": 40.2, "LC-ωPBE-D3(BJ)": 66.8, "ωB97M-V in C-PCM": 32.0}, {"member": "Ge(SiH₃)(OH)₂–SiH₃", "note": "Direct.", "ωB97M-V": 138.9, "PBE0-D3(BJ)": 135.5, "r²SCAN-D4": 134.0, "LC-ωPBE-D3(BJ)": 158.9, "ωB97M-V in C-PCM": 124.5}, {"member": "Ge(GeH₃)(OH)₂–GeH₃", "note": "Associative.", "ωB97M-V": 124.7, "PBE0-D3(BJ)": 117.6, "r²SCAN-D4": 113.0, "LC-ωPBE-D3(BJ)": 143.8, "ωB97M-V in C-PCM": 105.5}], "agreement": {"margin": 4.0, "all methods": {"on_each_member's_sign": {"agree": 4, "disagree": 0}, "on_each_pair's_order": {"agree": 5, "disagree": 0, "too_close_to_tell": 1}}, "PBE0-D3(BJ) against ωB97M-V": {"on_each_member's_sign": {"agree": 4, "disagree": 0}, "on_each_pair's_order": {"agree": 5, "disagree": 0, "too_close_to_tell": 1}, "mean_difference": -2.4, "mean_absolute_difference_as_percent_of_the_mean_size": 3.5, "mean_absolute_difference_in_changes_between_members_as_percent_of_their_mean_size": 8.3}, "r²SCAN-D4 against ωB97M-V": {"on_each_member's_sign": {"agree": 4, "disagree": 0}, "on_each_pair's_order": {"agree": 6, "disagree": 0}, "mean_difference": -6.75, "mean_absolute_difference_as_percent_of_the_mean_size": 7.4, "mean_absolute_difference_in_changes_between_members_as_percent_of_their_mean_size": 8.5}, "LC-ωPBE-D3(BJ) against ωB97M-V": {"on_each_member's_sign": {"agree": 4, "disagree": 0}, "on_each_pair's_order": {"agree": 6, "disagree": 0}, "mean_difference": 20.3, "mean_absolute_difference_as_percent_of_the_mean_size": 22.3, "mean_absolute_difference_in_changes_between_members_as_percent_of_their_mean_size": 3.8}, "ωB97M-V in C-PCM against ωB97M-V": {"on_each_member's_sign": {"agree": 4, "disagree": 0}, "on_each_pair's_order": {"agree": 6, "disagree": 0}, "mean_difference": -16.0, "mean_absolute_difference_as_percent_of_the_mean_size": 17.5, "mean_absolute_difference_in_changes_between_members_as_percent_of_their_mean_size": 4.6}}}, {"quantity": "the path's highest free energy above the separate reactants at 25 °C, in kJ/mol", "methods_and_checks": ["Each cluster is a free molecule, whose name gives the bond that breaks after a dash, or as atoms 1 and 2 of its SMILES, and one step's rate isn't a film's etch rate. The functionals' values are def2-TZVPD single points by PySCF 2.15.1, in SMD water unless another continuum is named, on B3LYP-D4's structures, which a learned potential proposed, and with B3LYP-D4's vibrations. Any CCSD(T) is Psi4 1.11's DLPNO, with MP2's correction to the basis limit and ωB97M-V's solvation. The separate reactants are the cluster alone, and the etchant with its waters, each at 1 mol/L but for water, which is pure. Every method's barrier is along the path whose top is the lowest found by ωB97M-V, though it may start from a minimum beside that path, and every method's highest free energy is on that same path, which needn't be the lowest by the other methods. These calculations missed their check against measurements. ωB97M-V's barriers are 13 kJ/mol (17%) off on average for molecules in water, and order 49 of 53 clearly different pairs rightly, but its differences are about as far off as the measured ones are large. Against films' etch rates it's 27 kJ/mol (30%) off for Si, Ge and their compounds, and 44 (54%) too low for metals' oxides. It orders only 24 of 35 clear pairs of films rightly, and wrongly makes nitride faster than silica in dilute HF, and Ge slower than Si in H₂O₂."], "members": [{"member": "Si(SiH₃)(OH)₂–SiH₃", "ωB97M-V": 53.4, "PBE0-D3(BJ)": 52.8, "r²SCAN-D4": 50.6, "LC-ωPBE-D3(BJ)": 76.5, "ωB97M-V in C-PCM": 39.0}, {"member": "Si(GeH₃)(OH)₂–GeH₃", "ωB97M-V": 47.8, "PBE0-D3(BJ)": 49.3, "r²SCAN-D4": 40.2, "LC-ωPBE-D3(BJ)": 66.8, "ωB97M-V in C-PCM": 32.0}, {"member": "Ge(SiH₃)(OH)₂–SiH₃", "ωB97M-V": 138.9, "PBE0-D3(BJ)": 135.5, "r²SCAN-D4": 134.0, "LC-ωPBE-D3(BJ)": 158.9, "ωB97M-V in C-PCM": 124.5}, {"member": "Ge(GeH₃)(OH)₂–GeH₃", "ωB97M-V": 124.7, "PBE0-D3(BJ)": 117.6, "r²SCAN-D4": 113.0, "LC-ωPBE-D3(BJ)": 143.8, "ωB97M-V in C-PCM": 105.5}], "agreement": {"margin": 4.0, "all methods": {"on_each_member's_sign": {"agree": 4, "disagree": 0}, "on_each_pair's_order": {"agree": 5, "disagree": 0, "too_close_to_tell": 1}}, "PBE0-D3(BJ) against ωB97M-V": {"on_each_member's_sign": {"agree": 4, "disagree": 0}, "on_each_pair's_order": {"agree": 5, "disagree": 0, "too_close_to_tell": 1}, "mean_difference": -2.4, "mean_absolute_difference_as_percent_of_the_mean_size": 3.5, "mean_absolute_difference_in_changes_between_members_as_percent_of_their_mean_size": 8.3}, "r²SCAN-D4 against ωB97M-V": {"on_each_member's_sign": {"agree": 4, "disagree": 0}, "on_each_pair's_order": {"agree": 6, "disagree": 0}, "mean_difference": -6.75, "mean_absolute_difference_as_percent_of_the_mean_size": 7.4, "mean_absolute_difference_in_changes_between_members_as_percent_of_their_mean_size": 8.5}, "LC-ωPBE-D3(BJ) against ωB97M-V": {"on_each_member's_sign": {"agree": 4, "disagree": 0}, "on_each_pair's_order": {"agree": 6, "disagree": 0}, "mean_difference": 20.3, "mean_absolute_difference_as_percent_of_the_mean_size": 22.3, "mean_absolute_difference_in_changes_between_members_as_percent_of_their_mean_size": 3.8}, "ωB97M-V in C-PCM against ωB97M-V": {"on_each_member's_sign": {"agree": 4, "disagree": 0}, "on_each_pair's_order": {"agree": 6, "disagree": 0}, "mean_difference": -16.0, "mean_absolute_difference_as_percent_of_the_mean_size": 17.5, "mean_absolute_difference_in_changes_between_members_as_percent_of_their_mean_size": 4.6}}}]}